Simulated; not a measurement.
{"series": "Crystals of B and Ta", "what_changes": "the composition, and with it the structure", "about": "These values are gathered from the members' own records, and the series may have further members that aren't given here. A pair of members is compared in the methods that have both. The methods disagree on it if two put it in opposite orders, each by more than any stated margin, and it's otherwise too close to tell if one is within that margin. Signs are counted likewise. A percentage is null where the mean size is within the margin. Agreement between methods doesn't show that they're right.", "quantities": [{"quantity": "the static energy of formation from the elements, in eV an atom", "methods_and_checks": ["Plane-wave PAW DFT, with no Hubbard U or spin–orbit coupling. rev-vdW-DF2 made the structures, and the other functionals are single points on those. Each energy had a search for lower electronic states, and is extrapolated to no smearing. optB88-vdW is close kin to rev-vdW-DF2, so their agreement shows little, and RPBE has no dispersion, which leaves layered and molecular crystals strained or unbound. B is counted from α-boron. This sort of solid hasn't been checked against measurements here."], "members": [{"member": "TaB2 in P6/mmm (191)", "rev-vdW-DF2": -0.652, "r²SCAN+rVV10": -0.695, "optB88-vdW": -0.598, "RPBE": -0.634}, {"member": "Ta3B4 in Immm (71)", "rev-vdW-DF2": -0.773, "r²SCAN+rVV10": -0.841, "optB88-vdW": -0.719, "RPBE": -0.764}, {"member": "Ta5B6 in Cmmm (65)", "rev-vdW-DF2": -0.789, "r²SCAN+rVV10": -0.863, "optB88-vdW": -0.736, "RPBE": -0.783}, {"member": "TaB in Cmcm (63)", "rev-vdW-DF2": -0.816, "r²SCAN+rVV10": -0.898, "optB88-vdW": -0.764, "RPBE": -0.814}, {"member": "Ta3B2 in P4/mbm (127)", "rev-vdW-DF2": -0.681, "r²SCAN+rVV10": -0.755, "optB88-vdW": -0.643, "RPBE": -0.674}, {"member": "Ta2B in I4/mcm (140)", "rev-vdW-DF2": -0.53, "r²SCAN+rVV10": -0.596, "optB88-vdW": -0.496, "RPBE": -0.534}], "agreement": {"margin": 0.01, "all methods": {"on_each_member's_sign": {"agree": 6, "disagree": 0}, "on_each_pair's_order": {"agree": 15, "disagree": 0}}, "r²SCAN+rVV10 against rev-vdW-DF2": {"on_each_member's_sign": {"agree": 6, "disagree": 0}, "on_each_pair's_order": {"agree": 15, "disagree": 0}, "mean_difference": -0.0678, "mean_absolute_difference_as_percent_of_the_mean_size": 9.6, "mean_absolute_difference_in_changes_between_members_as_percent_of_their_mean_size": 11.6}, "optB88-vdW against rev-vdW-DF2": {"on_each_member's_sign": {"agree": 6, "disagree": 0}, "on_each_pair's_order": {"agree": 15, "disagree": 0}, "mean_difference": 0.0475, "mean_absolute_difference_as_percent_of_the_mean_size": 6.7, "mean_absolute_difference_in_changes_between_members_as_percent_of_their_mean_size": 7.7}, "RPBE against rev-vdW-DF2": {"on_each_member's_sign": {"agree": 6, "disagree": 0}, "on_each_pair's_order": {"agree": 15, "disagree": 0}, "mean_difference": 0.00633, "mean_absolute_difference_as_percent_of_the_mean_size": 1.1, "mean_absolute_difference_in_changes_between_members_as_percent_of_their_mean_size": 6.8}}}]}